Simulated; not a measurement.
{"material": "amorphous Ge₃₉Si₁₃Se₄₈", "family": "chalcogenide glasses", "design": {"Ge": 39, "As": 0, "Sb": 0, "Si": 13, "Ga": 0, "chalcogens": {"Se": 100}}, "nominal_atomic_percent": {"Ge": 39, "Si": 13, "Se": 48.0}, "method": "One small cell of this glass, which a learned potential quenched from the melt. r²SCAN-D3 in the DFT code relaxed the atoms without spin, in a cell whose volume the potential had set, and HSE06 was run on the result. A gap lies between a cell's highest filled and lowest empty levels at Γ. The gap without tail states leaves about four orbitals per hundred atoms out of each band. The formation energy is from the elements' crystals, with no correction. The quench is many orders of magnitude faster than any real melt's, and the glass has no hydrogen or pores, so a deposited film may be denser or lighter. This composition may crystallise or unmix when it is really melted. In tests r²SCAN-D3 lowered the potential's resting cells by 20 to 75 meV/atom, so the potential's structures are approximate.", "check_against_measurements": "None of these values has been checked against measurements.", "atoms_in_the_cell": {"Ge": 31, "Se": 38, "Si": 10}, "shows_crystalline_order": false, "formation_energy_ev_per_atom": -0.144, "r2scan_gap_ev": 0.599, "r2scan_gap_without_tail_states_ev": 1.588, "hse06_gap_ev": 0.838, "hse06_gap_without_tail_states_ev": 1.965, "relaxation": {"converged": true, "steps": 20, "energy_change_ev": -2.599, "largest_force_left_ev_per_angstrom": 0.049}, "structure_from_the_learned_potential": {"cubic_cell_side_angstrom": 12.968, "positions_angstrom": {"Ge": [[10.506, 2.29, 3.401], [7.038, 7.395, 0.876], [4.925, 1.481, 6.137], [4.834, 6.446, 10.566], [6.285, 11.217, 3.931], [4.491, 2.769, 0.629], [10.975, 1.73, 5.872], [6.451, 0.808, 4.276], [5.47, 0.917, 8.444], [6.956, 3.484, 10.468], [12.314, 4.589, 0.263], [11.147, 5.875, 3.946], [12.223, 7.288, 7.98], [8.968, 11.346, 5.492], [1.429, 8.66, 7.84], [2.359, 11.055, 1.882], [3.309, 1.993, 11.566], [4.743, 12.027, 2.001], [7.862, 11.024, 12.239], [12.294, 8.084, 11.314], [10.592, 3.981, 6.855], [7.865, 0.091, 8.713], [9.469, 6.977, 0.446], [6.151, 9.165, 12.337], [5.509, 5.693, 12.926], [9.107, 4.909, 5.058], [9.85, 8.322, 7.83], [11.174, 7.777, 2.187], [10.091, 4.098, 9.37], [0.935, 2.621, 12.187], [4.625, 2.887, 9.695]], "Se": [[9.932, 4.685, 12.816], [11.891, 11.075, 0.473], [5.914, 12.717, 12.803], [8.765, 1.875, 10.217], [12.243, 3.966, 2.81], [9.823, 8.309, 11.441], [0.376, 9.511, 5.767], [2.465, 11.108, 12.193], [3.669, 4.917, 1.272], [3.169, 6.856, 5.506], [10.017, 1.019, 1.151], [0.909, 1.229, 1.278], [1.277, 1.441, 7.869], [12.357, 5.94, 9.972], [10.285, 10.832, 7.747], [8.364, 10.62, 1.706], [12.322, 1.141, 11.057], [9.639, 8.413, 5.293], [2.182, 3.68, 4.999], [0.019, 6.959, 0.696], [5.726, 3.813, 6.061], [11.022, 11.701, 4.091], [6.383, 7.298, 3.563], [0.623, 10.626, 9.146], [4.347, 11.955, 9.304], [6.804, 3.57, 0.008], [4.427, 1.399, 2.704], [8.013, 5.357, 9.45], [3.208, 4.659, 8.613], [1.367, 0.148, 4.616], [8.379, 3.446, 3.347], [2.798, 7.651, 11.234], [4.572, 10.233, 5.442], [6.536, 7.362, 7.066], [12.434, 5.552, 6.218], [3.273, 8.767, 1.859], [8.721, 0.893, 6.41], [6.328, 8.326, 10.147]], "Si": [[3.753, 9.158, 12.654], [12.874, 0.287, 6.403], [10.279, 11.788, 1.95], [12.52, 11.053, 7.204], [2.517, 1.636, 5.924], [3.682, 4.75, 6.361], [4.023, 12.672, 11.442], [12.078, 0.375, 0.201], [5.127, 8.031, 5.412], [7.888, 6.956, 5.267]]}}, "structure_relaxed_by_dft": {"cubic_cell_side_angstrom": 12.968, "positions_angstrom": {"Ge": [[10.46, 2.433, 3.519], [7.032, 7.403, 0.46], [4.813, 1.201, 5.813], [4.864, 6.354, 10.447], [6.391, 10.64, 4.005], [4.382, 2.792, 0.369], [10.968, 1.858, 5.951], [6.389, 0.782, 3.783], [5.508, 0.806, 8.161], [6.891, 3.415, 10.296], [12.12, 4.523, 0.445], [11.024, 6.078, 4.083], [12.223, 7.519, 7.938], [8.831, 11.512, 5.653], [1.529, 8.689, 7.782], [2.641, 10.998, 1.939], [3.247, 1.855, 11.285], [4.978, 12.082, 2.111], [8.009, 11.189, 12.216], [12.516, 8.039, 11.514], [10.587, 4.111, 7.115], [7.8, 12.964, 8.689], [9.54, 7.195, 0.646], [6.201, 9.463, 12.449], [5.261, 5.772, 12.871], [9.108, 4.941, 5.181], [9.765, 8.363, 7.976], [11.302, 7.975, 2.331], [10.388, 4.206, 10.125], [0.803, 2.839, 11.766], [4.637, 2.721, 9.449]], "Se": [[9.805, 4.867, 12.828], [12.134, 11.266, 0.811], [6.152, 12.844, 0.022], [8.317, 1.528, 10.503], [12.13, 4.082, 2.973], [10.108, 8.561, 11.738], [0.346, 9.507, 5.651], [2.676, 11.287, 12.315], [3.589, 4.823, 1.361], [3.095, 6.677, 5.473], [10.157, 1.128, 1.339], [1.068, 1.602, 1.044], [1.341, 1.247, 7.742], [12.264, 5.977, 9.933], [10.246, 10.894, 7.75], [8.47, 10.676, 1.662], [12.128, 1.039, 11.069], [9.52, 8.373, 5.467], [2.07, 3.62, 4.877], [12.945, 6.818, 0.844], [5.657, 3.54, 5.859], [10.867, 11.63, 4.244], [6.36, 7.366, 3.679], [0.473, 10.592, 9.103], [4.743, 11.765, 9.429], [6.621, 3.677, 12.825], [4.27, 1.471, 2.514], [8.177, 5.13, 9.329], [3.136, 4.32, 8.448], [1.098, 0.201, 4.393], [8.34, 3.526, 3.409], [3.03, 7.974, 10.76], [4.347, 10.113, 5.395], [6.335, 7.306, 7.206], [12.372, 5.684, 6.195], [3.188, 8.608, 1.586], [8.72, 1.01, 6.362], [6.917, 7.79, 10.856]], "Si": [[3.81, 9.216, 12.464], [12.8, 0.242, 6.309], [10.32, 11.85, 2.08], [12.481, 10.995, 7.108], [2.388, 1.55, 5.723], [3.659, 4.537, 6.221], [4.343, 12.722, 11.442], [12.267, 0.517, 0.256], [4.981, 7.935, 5.474], [7.772, 6.916, 5.453]]}}, "run_times": ["a learned potential's quench at 0.5 K/ps in LAMMPS, 4 melts to a run, 4 runs (400 atoms): 4,864 to 7,209 s each on 4 vCPUs (AMD EPYC, Intel Xeon).", "a learned potential's quench of 6 small cells in LAMMPS (79 atoms): 254 s on 4 vCPUs (AMD EPYC).", "r²SCAN-D3 relaxation, 6 runs (79 to 81 atoms): 63 to 226 s each on 16 vCPUs (AMD EPYC, Intel Xeon).", "r²SCAN-D3 single point, 6 runs (79 to 81 atoms): 9 to 20 s each on 16 vCPUs (AMD EPYC, Intel Xeon).", "HSE06 single point, 6 runs (79 to 81 atoms): 21 to 48 s each on 16 vCPUs (AMD EPYC, Intel Xeon)."]}